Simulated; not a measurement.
{"series": "Reactions with NH3 in the gas: protolysis, by its H–NH2, at a precursor's Br", "what_changes": "the precursor, which may be a fragment of one or the product of its earlier exchanges, and may never have been made", "about": "These values are gathered from the members' own records, and the series may have further members that aren't given here. A pair of members is compared in the methods that have both. The methods disagree on it if two put it in opposite orders, each by more than any stated margin, and it's otherwise too close to tell if one is within that margin. Signs are counted likewise. A percentage is null where the mean size is within the margin. Agreement between methods doesn't show that they're right.", "quantities": [{"quantity": "the reaction's enthalpy at 298 K, in kJ/mol", "methods_and_checks": ["Single points in def2-TZVPD in PySCF, on ωB97X-D3(BJ) structures (or in a few cases ωB97X-V's) that the learned potential OrbMol-v2 proposed, with harmonic thermal terms. Each is one reaction of free molecules in the gas, which was listed by rule, and the pair may react faster in another way. Against measurements on small molecules, ωB97M-V missed three of our five marks. Its reaction enthalpies are off by 7 kJ/mol on average (8%) in 27 cases with no transition metal, which passed, and by 20 (24%) in 14 with one, which missed. Its 16 rates of abstraction are off threefold on average, which passed. Its 12 other rates are off twentyfold, and their changes between like cases by 106%, which missed. The worst are its only two of transition metals: Ti(NMe2)4 with NH3 is ten million times too slow, for no known reason, and Fe(CO)4 with H2, which changes spin, 20,000 times too fast. Its 20 activation energies are off by 7 kJ/mol (42%), which missed. In that order CCSD(T), which lacks that Ti case, is off by 6%, 16%, elevenfold, eightfold and 21%. Four more cases have no calculated rate. Nearly all the rates are of silanes and germanes, and none is of Mo, W, Ru, Rh or Ir, nor of an exchange between centres, a silylation, an addition to an oxo or a transfer of O."], "members": [{"member": "BBr(NH2)2 + NH3 → B(NH2)3 + HBr", "ωB97M-V": 6.6, "PW6B95-D3(BJ)": 7.7, "PBE0-D3(BJ)": 9.9, "r²SCAN-D4": 9.8}, {"member": "BBr2NH2 + NH3 → BBr(NH2)2 + HBr", "ωB97M-V": -29.3, "PW6B95-D3(BJ)": -27.2, "PBE0-D3(BJ)": -25.6, "r²SCAN-D4": -25.7}, {"member": "MoO2(NH2)Br + NH3 → MoO2(NH2)2 + HBr", "ωB97M-V": 61.9, "PW6B95-D3(BJ)": 68.4, "PBE0-D3(BJ)": 67.4, "r²SCAN-D4": 67.6}, {"member": "Sc(NH2)2Br + NH3 → Sc(NH2)3 + HBr", "note": "Its own record has doubts.", "ωB97M-V": 124.3, "PW6B95-D3(BJ)": 128.0, "PBE0-D3(BJ)": 128.6, "r²SCAN-D4": 128.7}, {"member": "Sc(NH2)Br2 + NH3 → Sc(NH2)2Br + HBr", "note": "Its own record has doubts.", "ωB97M-V": 105.3, "PW6B95-D3(BJ)": 110.2, "PBE0-D3(BJ)": 110.2, "r²SCAN-D4": 110.1}, {"member": "SiBr(NH2)3 + NH3 → Si(NH2)4 + HBr", "ωB97M-V": 34.4, "PW6B95-D3(BJ)": 37.5, "PBE0-D3(BJ)": 39.6, "r²SCAN-D4": 36.2}, {"member": "SiBr2(NH2)2 + NH3 → SiBr(NH2)3 + HBr", "note": "Its own record has doubts.", "ωB97M-V": 23.9, "PW6B95-D3(BJ)": 28.0, "PBE0-D3(BJ)": 30.0, "r²SCAN-D4": 27.1}, {"member": "SiBr3NH2 + NH3 → SiBr2(NH2)2 + HBr", "ωB97M-V": 6.1, "PW6B95-D3(BJ)": 10.6, "PBE0-D3(BJ)": 11.6, "r²SCAN-D4": 7.9}, {"member": "Ta(NH2)2Br3 + NH3 → Ta(NH2)3Br2 + HBr", "ωB97M-V": 46.5, "PW6B95-D3(BJ)": 56.5, "PBE0-D3(BJ)": 54.5, "r²SCAN-D4": 53.9}, {"member": "Ta(NH2)3Br2 + NH3 → Ta(NH2)4Br + HBr", "ωB97M-V": 62.7, "PW6B95-D3(BJ)": 69.3, "PBE0-D3(BJ)": 69.1, "r²SCAN-D4": 67.3}, {"member": "Ta(NH2)Br4 + NH3 → Ta(NH2)2Br3 + HBr", "ωB97M-V": 34.9, "PW6B95-D3(BJ)": 47.8, "PBE0-D3(BJ)": 46.7, "r²SCAN-D4": 44.8}, {"member": "Ti(NH2)2Br2 + NH3 → Ti(NH2)3Br + HBr", "ωB97M-V": 73.4, "PW6B95-D3(BJ)": 81.7, "PBE0-D3(BJ)": 81.1, "r²SCAN-D4": 82.1}, {"member": "Ti(NH2)3Br + NH3 → Ti(NH2)4 + HBr", "ωB97M-V": 100.0, "PW6B95-D3(BJ)": 106.5, "PBE0-D3(BJ)": 106.9, "r²SCAN-D4": 108.2}, {"member": "Ti(NH2)Br3 + NH3 → Ti(NH2)2Br2 + HBr", "ωB97M-V": 59.9, "PW6B95-D3(BJ)": 70.7, "PBE0-D3(BJ)": 68.8, "r²SCAN-D4": 70.7}, {"member": "W(NH2)2Br3 + NH3 → W(NH2)3Br2 + HBr", "note": "Its own record has doubts.", "ωB97M-V": 22.2, "PW6B95-D3(BJ)": 35.4, "PBE0-D3(BJ)": 32.5, "r²SCAN-D4": 33.3}, {"member": "W(NH2)3Br2 + NH3 → W(NH2)4Br + HBr", "note": "Its own record has doubts.", "ωB97M-V": 63.2, "PW6B95-D3(BJ)": 71.3, "PBE0-D3(BJ)": 70.9, "r²SCAN-D4": 68.1}, {"member": "W(NH2)Br4 + NH3 → W(NH2)2Br3 + HBr", "note": "Its own record has doubts.", "ωB97M-V": 9.1, "PW6B95-D3(BJ)": 22.3, "PBE0-D3(BJ)": 20.2, "r²SCAN-D4": 19.3}], "agreement": {"margin": 4.0, "all methods": {"on_each_member's_sign": {"agree": 17, "disagree": 0}, "on_each_pair's_order": {"agree": 123, "disagree": 0, "too_close_to_tell": 13}}, "PW6B95-D3(BJ) against ωB97M-V": {"on_each_member's_sign": {"agree": 17, "disagree": 0}, "on_each_pair's_order": {"agree": 123, "disagree": 0, "too_close_to_tell": 13}, "mean_difference": 7.04, "mean_absolute_difference_as_percent_of_the_mean_size": 13.8, "mean_absolute_difference_in_changes_between_members_as_percent_of_their_mean_size": 9.8}, "PBE0-D3(BJ) against ωB97M-V": {"on_each_member's_sign": {"agree": 17, "disagree": 0}, "on_each_pair's_order": {"agree": 124, "disagree": 0, "too_close_to_tell": 12}, "mean_difference": 6.9, "mean_absolute_difference_as_percent_of_the_mean_size": 13.6, "mean_absolute_difference_in_changes_between_members_as_percent_of_their_mean_size": 6.3}, "r²SCAN-D4 against ωB97M-V": {"on_each_member's_sign": {"agree": 17, "disagree": 0}, "on_each_pair's_order": {"agree": 123, "disagree": 0, "too_close_to_tell": 13}, "mean_difference": 6.14, "mean_absolute_difference_as_percent_of_the_mean_size": 12.1, "mean_absolute_difference_in_changes_between_members_as_percent_of_their_mean_size": 7.9}}}, {"quantity": "the enthalpy of the fastest path's highest saddle over the free reactants at 298 K, in kJ/mol", "methods_and_checks": ["Single points in def2-TZVPD in PySCF, on ωB97X-D3(BJ) structures (or in a few cases ωB97X-V's) that the learned potential OrbMol-v2 proposed, with harmonic thermal terms. Each is one reaction of free molecules in the gas, which was listed by rule, and the pair may react faster in another way. Against measurements on small molecules, ωB97M-V missed three of our five marks. Its reaction enthalpies are off by 7 kJ/mol on average (8%) in 27 cases with no transition metal, which passed, and by 20 (24%) in 14 with one, which missed. Its 16 rates of abstraction are off threefold on average, which passed. Its 12 other rates are off twentyfold, and their changes between like cases by 106%, which missed. The worst are its only two of transition metals: Ti(NMe2)4 with NH3 is ten million times too slow, for no known reason, and Fe(CO)4 with H2, which changes spin, 20,000 times too fast. Its 20 activation energies are off by 7 kJ/mol (42%), which missed. In that order CCSD(T), which lacks that Ti case, is off by 6%, 16%, elevenfold, eightfold and 21%. Four more cases have no calculated rate. Nearly all the rates are of silanes and germanes, and none is of Mo, W, Ru, Rh or Ir, nor of an exchange between centres, a silylation, an addition to an oxo or a transfer of O."], "members": [{"member": "BBr(NH2)2 + NH3 → B(NH2)3 + HBr", "ωB97M-V": 17.0, "PW6B95-D3(BJ)": 19.9, "PBE0-D3(BJ)": 10.7, "r²SCAN-D4": 11.8}, {"member": "BBr2NH2 + NH3 → BBr(NH2)2 + HBr", "ωB97M-V": 10.6, "PW6B95-D3(BJ)": 13.4, "PBE0-D3(BJ)": 2.5, "r²SCAN-D4": 3.5}, {"member": "MoO2(NH2)Br + NH3 → MoO2(NH2)2 + HBr", "ωB97M-V": 53.3, "PW6B95-D3(BJ)": 57.8, "PBE0-D3(BJ)": 44.3, "r²SCAN-D4": 42.5}, {"member": "SiBr(NH2)3 + NH3 → Si(NH2)4 + HBr", "ωB97M-V": 48.4, "PW6B95-D3(BJ)": 48.7, "PBE0-D3(BJ)": 44.8, "r²SCAN-D4": 45.3}, {"member": "SiBr2(NH2)2 + NH3 → SiBr(NH2)3 + HBr", "note": "Its own record has doubts.", "ωB97M-V": -3.3, "PW6B95-D3(BJ)": -1.0, "PBE0-D3(BJ)": -12.0, "r²SCAN-D4": -16.4}, {"member": "SiBr3NH2 + NH3 → SiBr2(NH2)2 + HBr", "ωB97M-V": 12.9, "PW6B95-D3(BJ)": 15.9, "PBE0-D3(BJ)": 7.4, "r²SCAN-D4": 8.5}, {"member": "Ta(NH2)2Br3 + NH3 → Ta(NH2)3Br2 + HBr", "ωB97M-V": 27.2, "PW6B95-D3(BJ)": 32.7, "PBE0-D3(BJ)": 16.5, "r²SCAN-D4": 15.6}, {"member": "Ta(NH2)Br4 + NH3 → Ta(NH2)2Br3 + HBr", "ωB97M-V": 28.4, "PW6B95-D3(BJ)": 34.4, "PBE0-D3(BJ)": 16.6, "r²SCAN-D4": 18.0}, {"member": "Ti(NH2)2Br2 + NH3 → Ti(NH2)3Br + HBr", "ωB97M-V": 50.4, "PW6B95-D3(BJ)": 55.4, "PBE0-D3(BJ)": 42.2, "r²SCAN-D4": 41.8}, {"member": "Ti(NH2)Br3 + NH3 → Ti(NH2)2Br2 + HBr", "ωB97M-V": 50.6, "PW6B95-D3(BJ)": 56.5, "PBE0-D3(BJ)": 41.5, "r²SCAN-D4": 40.9}, {"member": "W(NH2)2Br3 + NH3 → W(NH2)3Br2 + HBr", "note": "Its own record has doubts.", "ωB97M-V": 4.7, "PW6B95-D3(BJ)": 13.8, "PBE0-D3(BJ)": -4.0, "r²SCAN-D4": -3.4}, {"member": "W(NH2)3Br2 + NH3 → W(NH2)4Br + HBr", "note": "Its own record has doubts.", "ωB97M-V": 39.9, "PW6B95-D3(BJ)": 44.1, "PBE0-D3(BJ)": 31.8, "r²SCAN-D4": 27.9}], "agreement": {"margin": 4.0, "all methods": {"on_each_member's_sign": {"agree": 9, "disagree": 0, "too_close_to_tell": 3}, "on_each_pair's_order": {"agree": 54, "disagree": 1, "too_close_to_tell": 11}}, "PW6B95-D3(BJ) against ωB97M-V": {"on_each_member's_sign": {"agree": 11, "disagree": 0, "too_close_to_tell": 1}, "on_each_pair's_order": {"agree": 56, "disagree": 0, "too_close_to_tell": 10}, "mean_difference": 4.29, "mean_absolute_difference_as_percent_of_the_mean_size": 14.9, "mean_absolute_difference_in_changes_between_members_as_percent_of_their_mean_size": 11.0}, "PBE0-D3(BJ) against ωB97M-V": {"on_each_member's_sign": {"agree": 9, "disagree": 0, "too_close_to_tell": 3}, "on_each_pair's_order": {"agree": 57, "disagree": 0, "too_close_to_tell": 9}, "mean_difference": -8.15, "mean_absolute_difference_as_percent_of_the_mean_size": 28.2, "mean_absolute_difference_in_changes_between_members_as_percent_of_their_mean_size": 10.5}, "r²SCAN-D4 against ωB97M-V": {"on_each_member's_sign": {"agree": 9, "disagree": 0, "too_close_to_tell": 3}, "on_each_pair's_order": {"agree": 56, "disagree": 0, "too_close_to_tell": 10}, "mean_difference": -8.67, "mean_absolute_difference_as_percent_of_the_mean_size": 30.0, "mean_absolute_difference_in_changes_between_members_as_percent_of_their_mean_size": 16.0}}}]}